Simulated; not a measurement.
{"material": "Pnma SrHfO₃(101) on I-4 ZnGa₂Se₄(001)", "family": "junctions of semiconductors and insulators", "design": {"substrate": "ZnGa2Se4", "film": "SrHfO3", "fit": 1}, "method": "One abrupt interface between two stoichiometric slabs in vacuum, at 0 K, with the film strained to the substrate. Indices are on the axes of each space group's standard setting. Each crystal was relaxed beforehand in r²SCAN+rVV10 in VASP. The learned potential PET-MAD ranked its faces and endings, and with D3 chose the arrangement, and but for magnetic metals and some other magnets set the film's thinning and inner displacements and each slab's far face, which DFT holds as they are. r²SCAN+rVV10 in our DFT code (PAW, 480 eV, dipole correction) relaxed up to 6 Å on each side of the interface, and the same atoms of each slab alone, for up to three pairs of endings. The values are those of the pair with the highest work of separation less the cost of its two cuts, which is the potential's less what the bare slabs gain in DFT. Band edges are those of the unstrained bulk crystals in HSE06, plus any spin–orbit shift from r²SCAN in VASP, lined up by the atoms' potentials in each slab's middle, and followed to the interface along any field there.", "check_against_measurements": {"summary": "The valence offsets were compared with published measurements on 103 pairs, whatever face was measured, and the conduction offsets on 40, many of them derived from measured gaps. They were 0.91 and 0.93 eV off (root mean square). Half of the valence offsets were within 0.38 eV, but 19 missed by over 1 eV, and the worst by 3.9 eV. Sorted afterwards, those with a face that is said to be made neutral by a partly filled plane, or with a warning of a field, did no better than predicting no change, and those with a gap of over 6 eV were about 1.2 eV off. The work and the dipole are unchecked. About a fifth of the library was added after this comparison: most of its magnets, ordered alloys and semimetals, every crystal of over 24 atoms, and those with Pr, Nd or a noble gas.", "properties": {"valence offset": {"bar": "missed, with a mean error in a change of 0.92 eV, against a bar of 0.35 and 1.76 for predicting no change", "least_change_taken_as_resolved": "0.95 eV"}, "conduction offset": {"bar": "missed, with a mean error in a change of 0.70 eV, against a bar of 0.35 and 1.42 for predicting no change", "least_change_taken_as_resolved": "0.95 eV"}}}, "known_limit": "Our DFT code often warns that a k-mesh, which is shifted off Γ, lacks the crystal's symmetry. For 107 bulk crystals with that warning, the HSE06 gaps were within 0.1 eV of VASP's. Its effect on the slabs is untested.", "warnings": ["Nothing tests how far the two crystals would react in time, or whether this interface could be grown. Other faces, endings or oxygen contents can give very different values."], "caution": "Some of these results are doubtful; see the notes after them.", "substrate": {"formula": "ZnGa2Se4", "space_group": "I-4", "lattice_lengths_A": [5.533, 5.533, 10.876], "face": "(001)", "cells_in_the_ending": 2, "outer_planes_before_relaxing": "Ga, Se₄ at 1.3 Å, Zn₂Ga₂ at 2.7 Å", "on_the_relaxed_bare_face": "each element's outermost atom lies at a depth of 0.0 Å for Se, 0.1 Å for Ga and 1.4 Å for Zn", "hse06_gap_eV": 2.43, "r2scan_rvv10_gap_without_spin_orbit_coupling_eV": 2.05, "spin_orbit_coupling_included": true, "bare_ionisation_energy_eV": 6.25, "bare_electron_affinity_eV": 3.82}, "film": {"formula": "SrHfO3", "space_group": "Pnma", "lattice_lengths_A": [5.779, 8.146, 5.761], "face": "(101)", "cells_in_the_ending": 1, "outer_planes_before_relaxing": "O₄, Hf₄O₃ at 0.4 Å, O at 0.7 Å, Sr₄O₄ at 2.4 Å", "on_the_relaxed_bare_face": "each element's outermost atom lies at a depth of 0.0 Å for O, 0.6 Å for Hf and 2.4 Å for Sr", "note": "The lattice lengths are the unstrained crystal's, and the bare levels the strained film's.", "hse06_gap_eV": 5.74, "r2scan_rvv10_gap_without_spin_orbit_coupling_eV": 4.77, "spin_orbit_coupling_included": true, "bare_ionisation_energy_eV": 7.01, "bare_electron_affinity_eV": 1.27}, "fit": "1 cell of SrHfO₃(101) on 2 of ZnGa₂Se₄(001), with [010] along [110], in 61.2 Å² and 156 atoms; the film is strained by −4.0% and −4.1% in the plane and +3.1% along its normal", "values": {"valence_offset_eV": -2.3, "conduction_offset_eV": 1.02, "work_of_separation_J_per_m2": 1.49, "shortest_distance_across_A": 1.93, "interface_dipole_eV": -1.54, "alignment": "straddling (type I), with the lower conduction edge in ZnGa₂Se₄ and the higher valence edge in ZnGa₂Se₄"}, "standard_errors": {}, "definitions": {"valence_offset_eV": "The film's valence edge less the substrate's.", "conduction_offset_eV": "The film's conduction edge less the substrate's.", "work_of_separation_J_per_m2": "The energy to part the interface into two relaxed slabs, with the film still strained.", "shortest_distance_across_A": "The shortest distance between an atom of the substrate and one of the film.", "interface_dipole_eV": "How far joining raises the film's levels against the substrate's, from where a common vacuum level puts them."}, "search": ["the learned potential PET-MAD, with D3's dispersion, relaxed 64 placings of 4 pairs of endings, and has a work of separation of 1.46 J/m² for this one", "ZnGa₂Se₄(001) is made neutral by a partly filled outer plane, and ends, before relaxing and in 2 cells of its face, in Ga, Se₄ at 1.3 Å, Zn₂Ga₂ at 2.7 Å", "SrHfO₃ ends, before relaxing and in one cell of its face, in O₄, Hf₄O₃ at 0.4 Å, O at 0.7 Å, Sr₄O₄ at 2.4 Å"], "other_endings": ["in the same DFT with ZnGa₂Se₄ ending in ZnGa, Se₄ at 1.4 Å, Ga₂ at 2.7 Å, which ranks 0.19 J/m² behind: valence offset −2.42 eV, conduction offset +0.89 eV, dipole −1.86 eV and work of separation 1.36 J/m², with a bare ionisation energy of 6.45 eV for ZnGa₂Se₄ and O–Ga nearest across (its joined cell's furthest atom, of Zn, moved 3.57 Å; less sure, for a field in a slab, a rearranged joined cell, a rearranged bare slab and a slab that may have changed form)", "in the same DFT with ZnGa₂Se₄ ending in ZnGa, Se₄ at 1.4 Å, Ga₂ at 2.7 Å and SrHfO₃ ending in Sr₄O₄, O₄ at 1.9 Å, Hf₄O₃ at 2.3 Å, O at 2.5 Å, which ranks 0.53 J/m² behind: valence offset −1.93 eV, conduction offset +1.39 eV, dipole −3.48 eV and work of separation 1.04 J/m², with a bare ionisation energy of 6.45 eV for ZnGa₂Se₄, a bare ionisation energy of 4.89 eV for SrHfO₃ and O–Ga nearest across (its joined cell's furthest atom, of Se, moved 1.55 Å; less sure, for a field in a slab, a rearranged joined cell, a rearranged bare slab and a slab that may have changed form)"], "bonding": "shortest distance across 1.93 Å (O–Ga, the film's atom first); contacts within 1.17 times their covalent radii and 0.7 Å of both atoms' shortest: O–Ga 4.9 per nm² at 1.93–1.97 Å, Hf–Se 6.5 per nm² at 2.74–2.96 Å", "structure": {"cell_A": [[5.533, 5.533, 0.0], [-5.533, 5.533, 0.0], [0.0, 0.0, 56.0]], "symbols": "Ga Se Se Se Se Zn Ga Zn Ga Se Se Se Se Ga Ga Se Se Se Se Zn Ga Zn Ga Se Se Se Se Ga Ga Se Se Se Se Zn Ga Zn Ga Se Se Se Se Ga Ga Se Se Se Se Zn Ga Zn Ga Se Se Se Se Ga Sr Sr O O O O Sr Sr O O O O Hf Hf Hf Hf O O O O Sr Sr O O O O Sr Sr O O O O Hf Hf Hf Hf O O O O Sr Sr O O O O Sr Sr O O O O Hf Hf Hf Hf O O O O Sr Sr O O O O Sr Sr O O O O Hf Hf Hf Hf O O O O Sr Sr O O O O Sr Sr O O O O Hf Hf Hf Hf O O O O", "substrate_atoms": 56, "positions_from_the_learned_potential_A": [[2.78, 5.56, 7.57], [-1.2, 9.53, 7.69], [-4.15, 6.86, 7.49], [-1.38, 4.2, 7.49], [1.2, 7.09, 7.68], [2.55, 2.57, 9.1], [-5.31, 5.68, 9.09], [-2.56, 2.98, 9.11], [-0.21, 5.38, 9.09], [-4.07, 4.23, 10.57], [4.11, 6.81, 10.52], [1.42, 4.26, 10.52], [-1.46, 6.84, 10.56], [-0.0, 2.77, 11.82], [-0.0, 8.3, 11.82], [-4.06, 6.86, 13.08], [4.06, 4.2, 13.08], [1.47, 6.86, 13.08], [-1.47, 4.2, 13.08], [0.0, 0.0, 14.53], [2.77, 2.77, 14.53], [0.0, 5.53, 14.53], [-2.77, 2.77, 14.53], [-1.33, 7.0, 15.98], [1.33, 4.06, 15.98], [-1.33, 1.47, 15.98], [1.33, 9.59, 15.98], [2.77, 5.53, 17.25], [-2.77, 5.53, 17.25], [-1.29, 9.63, 18.52], [1.29, 1.44, 18.52], [-1.29, 4.1, 18.52], [1.29, 6.97, 18.52], [2.77, 2.77, 19.97], [0.0, 0.0, 19.97], [-2.77, 2.77, 19.97], [0.0, 5.53, 19.97], [-4.1, 4.24, 21.41], [4.1, 6.83, 21.41], [1.44, 4.24, 21.41], [-1.44, 6.83, 21.41], [0.02, 2.75, 22.68], [0.0, 8.3, 22.69], [-4.03, 6.86, 23.96], [4.05, 4.24, 23.91], [1.46, 6.9, 24.02], [-1.49, 4.2, 23.91], [5.46, 5.59, 25.37], [2.74, 2.87, 25.38], [-0.01, 5.46, 25.38], [-2.7, 2.79, 25.44], [-1.38, 6.96, 26.76], [1.3, 4.05, 26.83], [4.04, 6.84, 26.83], [1.35, 9.69, 26.8], [-3.38, 6.23, 28.09], [-1.2, 9.58, 48.43], [1.66, 6.72, 48.46], [-1.26, 6.66, 48.5], [1.78, 4.02, 48.51], [4.36, 6.6, 48.51], [-3.81, 4.1, 48.5], [-1.24, 4.08, 48.43], [-3.92, 6.77, 48.38], [-0.14, 2.99, 46.57], [0.63, 5.76, 46.5], [2.62, 7.75, 46.5], [-0.15, 8.52, 46.53], [-1.14, 1.24, 46.44], [-3.91, 3.98, 46.44], [-1.14, 6.75, 46.44], [1.61, 3.99, 46.44], [-2.15, 4.99, 46.28], [-2.9, 7.77, 46.32], [-4.92, 5.74, 46.32], [3.36, 5.02, 46.27], [1.64, 6.74, 44.36], [-1.1, 9.48, 44.34], [1.43, 3.95, 44.3], [-1.11, 1.42, 44.3], [-0.92, 6.77, 44.3], [1.6, 9.29, 44.3], [-3.96, 6.8, 44.26], [-1.17, 4.01, 44.22], [-2.79, 5.64, 42.48], [-2.19, 8.44, 42.39], [-0.07, 10.57, 42.4], [2.68, 5.7, 42.37], [-3.9, 3.98, 42.2], [-1.13, 1.21, 42.2], [1.64, 3.98, 42.2], [-1.13, 6.74, 42.2], [0.59, 2.25, 42.03], [-0.07, 5.04, 42.01], [-2.19, 2.91, 42.0], [0.53, 7.85, 41.93], [-1.09, 9.47, 40.2], [1.7, 6.67, 40.15], [-1.4, 6.72, 40.09], [-3.89, 4.25, 40.09], [1.9, 4.01, 40.1], [4.38, 6.48, 40.1], [-1.21, 4.06, 40.04], [-3.95, 6.8, 39.98], [-0.03, 2.88, 38.27], [0.56, 5.69, 38.18], [2.69, 7.81, 38.19], [-0.1, 8.48, 38.16], [-1.14, 1.22, 37.99], [-3.91, 3.99, 37.99], [-1.14, 6.75, 37.99], [1.63, 3.99, 37.99], [-2.18, 5.03, 37.82], [-2.84, 7.81, 37.81], [-4.97, 5.69, 37.8], [3.29, 5.09, 37.72], [1.67, 6.71, 36.0], [-1.07, 9.45, 35.94], [1.36, 3.96, 35.89], [-1.13, 1.5, 35.89], [-0.88, 6.78, 35.89], [1.61, 9.25, 35.89], [-3.98, 6.83, 35.83], [-1.19, 4.04, 35.77], [-2.81, 5.66, 34.05], [-2.18, 8.48, 33.97], [-0.09, 10.57, 33.99], [2.66, 5.71, 33.92], [-3.91, 3.99, 33.79], [-1.13, 1.24, 33.78], [1.61, 3.98, 33.79], [-1.14, 6.76, 33.79], [0.62, 2.23, 33.7], [-0.1, 5.04, 33.59], [-2.18, 2.96, 33.58], [0.55, 7.83, 33.49], [-1.15, 9.54, 31.84], [1.76, 6.6, 31.72], [-1.45, 6.75, 31.67], [1.82, 3.92, 31.7], [4.47, 6.55, 31.7], [-3.93, 4.32, 31.67], [-1.16, 4.02, 31.55], [-4.0, 6.86, 31.58], [0.06, 2.79, 29.93], [0.47, 5.6, 29.86], [2.78, 7.92, 29.91], [-0.12, 8.5, 29.9], [-1.16, 1.21, 29.54], [1.58, 9.45, 29.69], [-1.07, 6.8, 29.69], [1.65, 3.99, 29.53], [-2.31, 5.15, 29.35], [-2.91, 7.72, 29.27], [-4.88, 5.76, 29.2], [3.33, 5.05, 29.77]], "relaxed_positions_A": [[2.78, 5.56, 7.57], [-1.2, 9.53, 7.69], [-4.15, 6.86, 7.49], [-1.38, 4.2, 7.49], [1.2, 7.09, 7.68], [2.55, 2.57, 9.1], [-5.31, 5.68, 9.09], [-2.56, 2.98, 9.11], [-0.21, 5.38, 9.09], [-4.07, 4.23, 10.57], [4.11, 6.81, 10.52], [1.42, 4.26, 10.52], [-1.46, 6.84, 10.56], [-0.0, 2.77, 11.82], [-0.0, 8.3, 11.82], [-4.06, 6.86, 13.08], [4.06, 4.2, 13.08], [1.47, 6.86, 13.08], [-1.47, 4.2, 13.08], [0.0, 0.0, 14.53], [2.77, 2.77, 14.53], [0.0, 5.53, 14.53], [-2.77, 2.77, 14.53], [-1.33, 7.0, 15.98], [1.33, 4.06, 15.98], [-1.33, 1.47, 15.98], [1.33, 9.59, 15.98], [2.77, 5.53, 17.25], [-2.77, 5.53, 17.25], [-1.29, 9.63, 18.52], [1.29, 1.44, 18.52], [-1.29, 4.1, 18.52], [1.29, 6.97, 18.52], [2.77, 2.77, 19.97], [0.0, 0.0, 19.97], [-2.77, 2.77, 19.97], [0.0, 5.53, 19.97], [-4.1, 4.24, 21.41], [4.1, 6.83, 21.41], [1.44, 4.24, 21.41], [-1.44, 6.83, 21.41], [0.01, 2.76, 22.68], [0.0, 8.3, 22.69], [-4.03, 6.87, 23.95], [4.04, 4.25, 23.9], [1.46, 6.9, 24.02], [-1.5, 4.21, 23.91], [5.46, 5.61, 25.36], [2.73, 2.89, 25.38], [-0.02, 5.47, 25.38], [-2.71, 2.8, 25.45], [-1.39, 6.98, 26.76], [1.29, 4.07, 26.83], [4.03, 6.85, 26.83], [1.33, 9.68, 26.8], [-3.37, 6.21, 28.09], [-1.2, 9.58, 48.44], [1.66, 6.72, 48.46], [-1.27, 6.66, 48.51], [1.78, 4.02, 48.52], [4.36, 6.6, 48.52], [-3.82, 4.1, 48.51], [-1.24, 4.08, 48.43], [-3.92, 6.77, 48.39], [-0.14, 2.99, 46.58], [0.63, 5.76, 46.51], [2.62, 7.75, 46.5], [-0.15, 8.52, 46.54], [-1.14, 1.24, 46.44], [-3.91, 3.98, 46.44], [-1.14, 6.75, 46.44], [1.61, 3.99, 46.45], [-2.15, 4.99, 46.28], [-2.9, 7.77, 46.32], [-4.92, 5.74, 46.32], [3.36, 5.02, 46.27], [1.64, 6.74, 44.36], [-1.1, 9.48, 44.34], [1.43, 3.95, 44.3], [-1.11, 1.42, 44.3], [-0.92, 6.77, 44.3], [1.6, 9.29, 44.3], [-3.96, 6.8, 44.26], [-1.17, 4.01, 44.23], [-2.79, 5.64, 42.48], [-2.2, 8.45, 42.39], [-0.07, 10.57, 42.4], [2.68, 5.7, 42.37], [-3.9, 3.98, 42.2], [-1.13, 1.21, 42.2], [1.64, 3.98, 42.2], [-1.13, 6.74, 42.2], [0.59, 2.25, 42.04], [-0.07, 5.04, 42.02], [-2.19, 2.91, 42.01], [0.53, 7.85, 41.93], [-1.09, 9.47, 40.21], [1.7, 6.67, 40.15], [-1.4, 6.72, 40.1], [-3.89, 4.25, 40.1], [1.9, 4.01, 40.1], [4.38, 6.48, 40.1], [-1.21, 4.06, 40.05], [-3.95, 6.8, 39.99], [-0.03, 2.88, 38.27], [0.56, 5.69, 38.19], [2.69, 7.81, 38.19], [-0.1, 8.48, 38.17], [-1.14, 1.22, 37.99], [-3.91, 3.99, 37.99], [-1.14, 6.75, 37.99], [1.63, 3.99, 37.99], [-2.18, 5.03, 37.83], [-2.84, 7.81, 37.81], [-4.97, 5.69, 37.8], [3.29, 5.09, 37.72], [1.67, 6.71, 36.0], [-1.07, 9.45, 35.94], [1.36, 3.96, 35.89], [-1.13, 1.5, 35.89], [-0.88, 6.78, 35.89], [1.61, 9.25, 35.89], [-3.98, 6.83, 35.84], [-1.19, 4.04, 35.78], [-2.81, 5.66, 34.05], [-2.19, 8.47, 33.98], [-0.09, 10.57, 33.99], [2.67, 5.71, 33.93], [-3.91, 3.99, 33.79], [-1.13, 1.23, 33.79], [1.61, 3.98, 33.79], [-1.14, 6.76, 33.8], [0.61, 2.23, 33.71], [-0.1, 5.03, 33.59], [-2.19, 2.95, 33.58], [0.55, 7.83, 33.5], [-1.15, 9.53, 31.85], [1.76, 6.61, 31.73], [-1.45, 6.75, 31.67], [1.83, 3.92, 31.71], [4.47, 6.54, 31.71], [-3.93, 4.32, 31.67], [-1.17, 4.02, 31.56], [-4.0, 6.85, 31.59], [0.07, 2.77, 29.95], [0.47, 5.59, 29.86], [2.79, 7.92, 29.91], [-0.11, 8.49, 29.92], [-1.15, 1.2, 29.55], [1.58, 9.45, 29.69], [-1.07, 6.8, 29.7], [1.66, 3.99, 29.54], [-2.3, 5.14, 29.35], [-2.92, 7.71, 29.27], [-4.88, 5.76, 29.21], [3.34, 5.04, 29.78]], "largest_force_eV_per_A": 0.038}, "notes_on_the_results": {"warnings": ["Alone, the slab of ZnGa₂Se₄ has states deep in its gap, as a face that isn't fully reconstructed does. Its bare levels, the dipole and the work may therefore be far from a real surface's, and so may the line-up where the crystals hardly bond.", "The slab of SrHfO₃ carries a field, by which its levels are put 0.13 eV lower at the interface than in its middle. The values are less sure for that.", "In the slab of SrHfO₃, the elements' potentials have shifted from the bulk's by amounts that differ by 0.43 eV, and their mean places its edges.", "Alone, the slab of ZnGa₂Se₄ has rearranged, moving an atom of Ga by 2.0 Å. Its bare levels are that slab's, and the work is measured against it.", "In the joined cell, through much of the slab of SrHfO₃, some distances between neighbours have changed by about 0.4 Å beyond any strain, so it may no longer have the structure that is named."]}, "run_times": ["structure search with the learned potential PET-MAD and D3 (156 atoms): 393 s on 16 vCPUs (Intel Xeon).", "r²SCAN+rVV10 potentials and edges of a bulk crystal in our DFT code, 2 runs (7 to 20 atoms): 11 to 13 s each on 16 vCPUs (AMD EPYC).", "HSE06 band edges of a bulk crystal in our DFT code (7 atoms): 11 s on 16 vCPUs (AMD EPYC).", "HSE06 band edges of a bulk crystal in our DFT code (20 atoms): 32 s on 60 vCPUs (AMD EPYC).", "r²SCAN+rVV10 relaxation of a slab in our DFT code, 7 runs (56 to 156 atoms): 41 to 537 s each on 16 vCPUs (AMD EPYC, Intel Xeon).", "r²SCAN+rVV10 single point of a slab in our DFT code, 7 runs (56 to 156 atoms): 57 to 698 s each on 16 vCPUs (AMD EPYC, Intel Xeon)."]}